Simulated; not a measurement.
{"material": "amorphous Ge₃₂Sb₁₃Ga₆Se₄₉", "family": "chalcogenide glasses", "design": {"Ge": 32, "As": 0, "Sb": 13, "Si": 0, "Ga": 6, "chalcogens": {"Se": 100}}, "nominal_atomic_percent": {"Ge": 32, "Sb": 13, "Ga": 6, "Se": 49.0}, "method": "One small cell of this glass, which a learned potential quenched from the melt. r²SCAN-D3 in the DFT code relaxed the atoms without spin, in a cell whose volume the potential had set, and HSE06 was run on the result. A gap lies between a cell's highest filled and lowest empty levels at Γ. The gap without tail states leaves about four orbitals per hundred atoms out of each band. The formation energy is from the elements' crystals, with no correction. The quench is many orders of magnitude faster than any real melt's, and the glass has no hydrogen or pores, so a deposited film may be denser or lighter. This composition may crystallise or unmix when it is really melted. In tests r²SCAN-D3 lowered the potential's resting cells by 20 to 75 meV/atom, so the potential's structures are approximate.", "check_against_measurements": "None of these values has been checked against measurements.", "atoms_in_the_cell": {"Ga": 5, "Ge": 26, "Sb": 11, "Se": 40}, "shows_crystalline_order": false, "formation_energy_ev_per_atom": -0.154, "r2scan_gap_ev": 0.564, "r2scan_gap_without_tail_states_ev": 1.222, "hse06_gap_ev": 0.784, "hse06_gap_without_tail_states_ev": 1.562, "relaxation": {"converged": true, "steps": 9, "energy_change_ev": -2.857, "largest_force_left_ev_per_angstrom": 0.061}, "structure_from_the_learned_potential": {"cubic_cell_side_angstrom": 13.184, "positions_angstrom": {"Ga": [[0.34, 7.129, 11.461], [1.995, 2.339, 11.093], [1.154, 1.68, 8.223], [8.977, 1.052, 11.831], [12.643, 5.668, 3.142]], "Ge": [[5.01, 10.333, 2.437], [6.561, 9.278, 5.957], [3.705, 2.833, 6.359], [1.21, 11.65, 11.037], [4.675, 1.009, 7.938], [12.893, 8.613, 5.846], [5.573, 9.922, 12.016], [6.526, 0.587, 11.458], [6.962, 9.058, 3.424], [3.715, 0.846, 2.459], [7.66, 3.657, 8.366], [3.788, 5.136, 9.838], [0.447, 0.601, 0.829], [5.586, 4.342, 2.792], [10.019, 1.232, 0.936], [10.514, 10.4, 4.471], [11.51, 11.495, 7.68], [8.942, 5.335, 1.874], [4.861, 1.416, 0.127], [2.887, 5.238, 5.923], [7.22, 8.028, 12.465], [8.67, 2.528, 4.381], [11.174, 7.574, 0.227], [12.369, 0.034, 10.72], [4.384, 8.663, 8.667], [6.717, 7.995, 9.078]], "Sb": [[0.424, 12.065, 4.634], [11.291, 3.57, 1.906], [8.358, 10.097, 9.46], [10.497, 6.679, 9.224], [3.136, 9.258, 10.943], [11.511, 3.916, 9.562], [6.382, 13.177, 5.977], [2.353, 7.863, 3.448], [0.05, 5.73, 5.704], [10.705, 4.923, 6.938], [7.831, 0.825, 2.45]], "Se": [[2.6, 0.333, 9.736], [1.472, 1.841, 2.559], [3.174, 6.667, 7.956], [9.47, 8.847, 12.253], [1.486, 3.928, 9.267], [11.029, 12.567, 5.374], [4.922, 2.282, 4.219], [10.486, 8.879, 6.3], [7.222, 7.153, 6.937], [10.229, 12.313, 11.09], [11.05, 2.725, 4.351], [11.625, 12.718, 1.546], [3.543, 8.817, 1.359], [2.755, 6.667, 11.696], [11.917, 5.509, 12.444], [1.482, 5.966, 1.954], [0.683, 10.826, 6.971], [8.318, 1.687, 6.662], [13.024, 8.954, 12.993], [9.149, 3.132, 10.434], [6.843, 2.768, 0.967], [8.759, 10.62, 2.904], [7.823, 4.807, 4.111], [5.988, 11.501, 0.596], [6.871, 6.32, 10.774], [6.982, 7.107, 1.51], [1.625, 1.709, 5.921], [5.906, 2.207, 9.621], [4.353, 9.973, 6.683], [4.362, 6.501, 4.46], [10.645, 7.189, 2.582], [12.866, 7.663, 9.185], [2.091, 12.298, 0.029], [12.05, 0.904, 8.463], [6.238, 11.542, 10.229], [7.908, 11.091, 6.934], [3.73, 11.926, 3.749], [12.676, 9.776, 3.495], [12.919, 2.066, 12.141], [3.525, 3.295, 12.624]]}}, "structure_relaxed_by_dft": {"cubic_cell_side_angstrom": 13.184, "positions_angstrom": {"Ga": [[0.265, 7.255, 11.414], [1.882, 2.459, 11.34], [1.185, 1.731, 8.304], [8.931, 1.136, 11.714], [12.434, 5.894, 3.19]], "Ge": [[5.142, 10.208, 2.664], [6.543, 9.459, 5.928], [3.942, 2.711, 6.393], [1.031, 11.71, 10.805], [4.649, 0.556, 7.7], [0.089, 8.39, 5.984], [5.661, 9.827, 12.082], [6.497, 0.536, 11.304], [7.221, 8.871, 3.521], [3.704, 0.727, 2.523], [7.532, 3.495, 8.33], [3.717, 5.101, 9.918], [0.323, 0.498, 0.841], [5.41, 4.416, 2.578], [9.935, 1.314, 0.916], [10.808, 10.407, 4.473], [11.704, 11.417, 7.647], [9.038, 5.164, 1.539], [4.679, 1.199, 0.014], [3.01, 5.184, 5.953], [7.166, 7.865, 12.397], [8.666, 2.515, 4.264], [11.139, 7.71, 0.152], [12.283, 0.133, 10.701], [4.49, 8.572, 8.732], [6.855, 8.01, 8.998]], "Sb": [[0.82, 12.119, 4.885], [11.274, 3.427, 2.011], [8.648, 9.977, 9.462], [10.416, 7.018, 9.193], [3.24, 9.239, 11.04], [11.212, 4.252, 9.24], [6.691, 13.138, 5.971], [2.443, 7.602, 3.556], [12.871, 5.561, 5.735], [10.203, 5.423, 6.802], [7.765, 0.738, 2.412]], "Se": [[2.464, 0.483, 10.009], [1.351, 1.643, 2.622], [3.096, 6.712, 8.049], [9.282, 8.988, 12.371], [1.43, 3.963, 9.486], [11.33, 12.583, 5.387], [4.88, 2.36, 4.123], [10.778, 8.998, 6.364], [7.231, 7.302, 6.789], [10.166, 12.371, 11.028], [10.99, 2.618, 4.413], [11.47, 12.682, 1.478], [3.406, 8.971, 1.598], [2.692, 6.747, 11.744], [11.841, 5.671, 12.395], [1.3, 5.96, 1.954], [0.973, 11.113, 7.243], [8.479, 1.741, 6.649], [12.963, 9.117, 12.926], [9.023, 3.262, 10.333], [6.689, 2.546, 0.84], [8.927, 10.722, 3.072], [7.803, 4.745, 3.72], [5.884, 11.404, 0.671], [6.923, 6.262, 10.608], [6.626, 6.954, 1.223], [1.629, 1.886, 5.999], [5.844, 1.992, 9.406], [4.383, 10.067, 6.904], [4.621, 6.344, 4.413], [10.461, 7.214, 2.421], [12.941, 7.671, 9.088], [1.835, 12.136, 13.131], [12.043, 1.16, 8.54], [6.38, 11.359, 10.28], [8.137, 11.107, 7.0], [3.928, 11.886, 4.047], [12.973, 9.714, 3.613], [12.801, 2.07, 12.266], [3.528, 3.353, 12.734]]}}, "run_times": ["a learned potential's quench at 0.5 K/ps in LAMMPS, 4 melts to a run, 4 runs (400 atoms): 6,278 to 7,028 s each on 4 vCPUs (AMD EPYC).", "a learned potential's quench of 6 small cells in LAMMPS (82 atoms): 328 s on 4 vCPUs (AMD EPYC).", "r²SCAN-D3 relaxation, 6 runs (77 to 82 atoms): 137 to 348 s each on 16 vCPUs (AMD EPYC, Intel Xeon).", "r²SCAN-D3 single point, 6 runs (77 to 82 atoms): 13 to 20 s each on 16 vCPUs (AMD EPYC).", "HSE06 single point, 6 runs (77 to 82 atoms): 36 to 52 s each on 16 vCPUs (AMD EPYC)."]}